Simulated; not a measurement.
{"formula": "YFeSi2", "space_group": "P2_1/m", "property": "altermagnetism and spin splitting", "method": {"name": "r²SCAN", "program": "dft", "known_error": "Its classing of a given order agreed with a second analysis for all 137 antiferromagnets in our tests, so it is as sure as the calculated order and structure."}, "notes": ["These values belong to the calculated collinear order, which may well not be the real one, and another order would have others.", "The remaining notes are on the crystal's structure and ground state.", "r²SCAN can give a metal moments that are too large, or that the real one lacks, and can choose the wrong order."], "caution": "The crystal's structure or ground state is in some doubt; see the notes after the results.", "structure": {"cell": {"a": 4.258, "b": 3.951, "c": 7.924, "beta": 103.4}, "sites": [["Y", "2e", 0.1045, 0.25, 0.207], ["Fe", "2e", 0.3849, 0.25, 0.6095], ["Si", "2e", 0.4562, 0.25, 0.9017], ["Si", "2e", 0.8291, 0.25, 0.506]], "relaxed_in": "r²SCAN", "starting_structure": "a guess, made by putting other elements into a known structure and scaling its cell"}, "values": {"is_altermagnet": false, "largest_spin_moment_within_a_sphere_μB": 0.53}, "ground_state": {"method": "r²SCAN", "program": "dft", "energy_above_hull_meV_per_atom": 0, "magnetic_order": "antiferromagnetic"}, "notes_on_the_results": {"notes": ["In the calculated order, spins are parallel out to 2.94 Å, and opposed in all of the Fe–Fe pairs at 3.88 Å and in none at 3.95 Å. The real crystal's pattern can be another.", "It isn't an altermagnet, since a translation takes one spin's atoms to the other's, which makes the two spins' bands the same at every k-point. None of the orders that were searched is one.", "The remaining notes are on the crystal's structure and ground state.", "The crystal's relaxation began in space group Cmcm with 8 atoms in the primitive cell, and didn't keep that symmetry.", "Learned potentials relaxed some other structures of this formula and put them higher, and DFT didn't calculate them, so one may still be lower.", "Against the structure on which the magnetic orders were first compared, the lowest one's relaxation strains the crystal by up to 1.9% and shifts atoms by up to 0.34 Å."]}}